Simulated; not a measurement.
{"subject": "Segregation of Zn to the Σ5 (210)[001] symmetric tilt boundary of W (bcc)", "series": ["Guests at the Σ5 (210)[001] symmetric tilt boundary of W (bcc), in which the guest changes", "Zn at the grain boundaries of W (bcc), in which the boundary changes", "Zn at the Σ5 (210)[001] symmetric tilt boundary of bcc metals, in which the host changes"], "method": "Plane-wave PAW r²SCAN, at a cutoff of 360 eV, with no spin–orbit coupling, zero-point energy or entropy. The periodic cell has 146 sites and one guest for every 0.90 nm² of the boundary, 7.1 Å from its images. Its size is fixed, and its second boundary, whose atoms are held, is 13.2 Å away. The learned potential PET-MAD proposed forms at the boundary from 38 starts. r²SCAN relaxed 7 of those forms, mostly the likeliest to be lowest. The perfect crystal, in a cell of 128 sites, was searched likewise. The starts had the guest both on sites and in holes, and an atom that it replaces goes to the perfect crystal. A guest beside a vacancy wasn't tried, and a large one may lie lower there. Relaxations ran to 0.015 eV/Å, looser than the program's default, on 4 k-points with a Gaussian smearing of 0.25 eV. Each energy is a single point on 24 k-points, at a smearing of 0.15 eV, with a search for lower electronic states, extrapolated to no smearing. In those the program solves a few k-points and interpolates to the rest, which isn't its default, and the search's trials take a coarser mesh. The other cells' meshes are about as dense. The other methods are such single points on r²SCAN's lowest structures, scaled to their own volume of W: PBEsol (330 eV, lengths × 0.9952) and RPBE (330 eV, lengths × 1.0091). Neighbours are an element's atoms up to 1.25 times as far as its nearest. A segregation energy is a form's energy less that of the guest's lowest form in the perfect crystal, so a negative one means that the boundary binds it. Whether the guest would dissolve or precipitate isn't tested.", "known_errors": "In our tests on 14 cases in metals, twice the area moved the lowest segregation energy by 0.04 eV on average (6% of the mean size, and at most 0.20 eV), and the change in the work of separation by 0.05 eV on average (5% of the mean size, and at most 0.39 eV). Harder searches on other potentials found a form over 0.05 eV lower, in the bulk or at the boundary, in none of 40 random cases, and on the faces in 1 of 40.", "lab_check": "This sort missed its lab check, of segregation energies in metals. Differences between guests' enthalpies in one metal were off by 0.43 eV, or 139% of their measured size. The median of three of our higher-energy boundaries stood for a polycrystal. Ours is the lowest site's energy at 0 K, while a measurement is made hot, and averages over many sites.", "clean_boundary": {"method": "r²SCAN", "crystal": "bcc", "sigma": 5, "disorientation_deg": 36.87, "energy_J_m2": 2.856, "excess_volume_A": 0.3, "work_of_separation_J_m2": 5.21, "roomiest_hole_radius_A": 2.09, "roomiest_hole_radius_in_the_bulk_A": 1.77, "repeat_in_coincidence_cells": 4, "found_by": "A search of 7,752 trials on interatomic potentials, ranked by the learned PET-MAD, varied the grains' slide, the boundary's number of atoms and its repeat, at the crystal's composition. r²SCAN relaxed the lowest candidates, and this is the lowest of those that ended soundly, or the simplest that ties with it. Another form lies within 3% of its energy."}, "in_the_perfect_crystal": [{"form": "in place of W", "r²SCAN": {"site_without_the_guest": {"neighbours": "14 W at a mean 2.92 Å", "Voronoi_volume_A3": 15.9}, "guest_to_neighbours_A": {"W": [2.77, 2.77, 2.77, 2.77, 2.77, 2.77, 2.77, 2.77, 3.13, 3.13, 3.13, 3.13, 3.13, 3.14]}, "guest_Voronoi_volume_A3": 16.1, "largest_move_of_the_host_A": 0.04, "guest_Bader_charge_e": 0.01}}], "at_the_boundary": [{"form": "in place of W, 0.3 Å from the plane", "such_places_per_nm2": 2.23, "r²SCAN": {"site_without_the_guest": {"neighbours": "9 W at a mean 2.74 Å", "Voronoi_volume_A3": 16.1}, "guest_off_that_site_A": 0.41, "guest_to_neighbours_A": {"W": [2.5, 2.54, 2.56, 2.6, 2.62, 2.7, 2.77, 2.84, 2.86, 3.0]}, "guest_Voronoi_volume_A3": 14.9, "largest_move_of_the_host_A": 0.22, "guest_Bader_charge_e": -0.35, "segregation_energy_eV": -1.27}}, {"form": "in place of W, 0.5 Å from the plane", "such_places_per_nm2": 2.23, "r²SCAN": {"site_without_the_guest": {"neighbours": "9 W at a mean 2.77 Å", "Voronoi_volume_A3": 16.8}, "guest_off_that_site_A": 0.65, "guest_to_neighbours_A": {"W": [2.5, 2.54, 2.57, 2.6, 2.62, 2.7, 2.77, 2.84, 2.86, 3.0]}, "guest_Voronoi_volume_A3": 15.0, "largest_move_of_the_host_A": 0.6, "guest_Bader_charge_e": -0.34, "segregation_energy_eV": -1.25}}, {"form": "in place of W, 0.5 Å from the plane", "such_places_per_nm2": 1.11, "r²SCAN": {"site_without_the_guest": {"neighbours": "8 W at a mean 2.71 Å", "Voronoi_volume_A3": 16.7}, "guest_off_that_site_A": 0.99, "guest_to_neighbours_A": {"W": [2.5, 2.54, 2.56, 2.6, 2.63, 2.7, 2.78, 2.84, 2.86, 3.01]}, "guest_Voronoi_volume_A3": 15.0, "largest_move_of_the_host_A": 0.79, "guest_Bader_charge_e": -0.34, "segregation_energy_eV": -1.25}}, {"form": "in place of W, 1.0 Å from the plane", "such_places_per_nm2": 2.23, "r²SCAN": {"site_without_the_guest": {"neighbours": "11 W at a mean 2.86 Å", "Voronoi_volume_A3": 16.5}, "guest_to_neighbours_A": {"W": [2.64, 2.64, 2.66, 2.67, 2.7, 2.73, 2.75, 2.87, 3.06, 3.2, 3.21]}, "guest_Voronoi_volume_A3": 16.1, "largest_move_of_the_host_A": 0.21, "guest_Bader_charge_e": -0.22, "segregation_energy_eV": -0.7}}, {"form": "in place of W, 2.5 Å from the plane (the tightest site)", "such_places_per_nm2": 2.23, "r²SCAN": {"site_without_the_guest": {"neighbours": "13 W at a mean 2.87 Å", "Voronoi_volume_A3": 15.5}, "guest_to_neighbours_A": {"W": [2.61, 2.63, 2.66, 2.67, 2.78, 2.78, 2.83, 2.84, 2.93, 3.04, 3.12, 3.14, 3.24]}, "guest_Voronoi_volume_A3": 15.5, "largest_move_of_the_host_A": 0.21, "guest_Bader_charge_e": -0.12, "segregation_energy_eV": -0.68}}, {"form": "in place of W, 2.5 Å from the plane", "such_places_per_nm2": 2.23, "r²SCAN": {"site_without_the_guest": {"neighbours": "13 W at a mean 2.88 Å", "Voronoi_volume_A3": 15.7}, "guest_to_neighbours_A": {"W": [2.61, 2.62, 2.66, 2.67, 2.78, 2.78, 2.83, 2.84, 2.93, 3.04, 3.13, 3.14, 3.25]}, "guest_Voronoi_volume_A3": 15.5, "largest_move_of_the_host_A": 0.57, "guest_Bader_charge_e": -0.12, "segregation_energy_eV": -0.64}}, {"form": "in place of W, 1.4 Å from the plane (the roomiest site)", "such_places_per_nm2": 2.23, "r²SCAN": {"site_without_the_guest": {"neighbours": "15 W at a mean 3.09 Å", "Voronoi_volume_A3": 18.7}, "guest_off_that_site_A": 0.33, "guest_to_neighbours_A": {"W": [2.85, 2.85, 2.87, 2.9, 2.94, 3.08, 3.12, 3.13, 3.14, 3.14, 3.17, 3.17, 3.19, 3.55]}, "guest_Voronoi_volume_A3": 19.1, "largest_move_of_the_host_A": 0.07, "guest_Bader_charge_e": 0.07, "segregation_energy_eV": -0.46}}], "lowest_form": {"segregation_energy_eV": {"r²SCAN": -1.27, "PBEsol": -1.13, "RPBE": -1.08}, "agreement": "The methods agree on the sign. In r²SCAN, PBEsol and RPBE the boundary binds the guest. They span 0.19 eV, or 15% of the largest."}, "cohesion": {"method": "The cell is parted at the weakest cut that was found for the clean boundary (others may be as weak) by 13 Å of vacuum, with a dipole correction, and relaxed. The change in the work of separation is the guest's energy on the faces less that in its lowest form at the boundary (Rice and Wang's measure), so a positive one strengthens it and a negative one embrittles it. This is ideal brittle parting, with no plasticity, and it matters only as far as the guest gathers there. r²SCAN relaxed 3 of the potential's forms on the faces.", "lab_check": "This sort passed its lab check, of the sign of a guest's effect on cohesion in metals. Most of those measurements are loose, and the size of the change is unchecked.", "doubts": ["Some of these results are doubtful; see the notes after them."], "with_the_guest_in_its_lowest_form_on_or_just_under_either_face": {"form": "in place of W, in the outermost plane of a face", "r²SCAN": {"site_without_the_guest": {"neighbours": "8 W at a mean 2.87 Å"}, "guest_to_neighbours_A": {"W": [2.7, 2.7, 2.74, 2.74, 3.09, 3.16, 3.16, 3.18]}, "largest_move_of_the_host_A": 0.05, "guest_Bader_charge_e": -0.1, "change_in_work_function_eV": 0.0, "segregation_energy_eV": -2.58}, "change_in_work_of_separation_eV_per_guest": {"r²SCAN": -1.31, "PBEsol": -1.33, "RPBE": -1.39}, "at_this_coverage": {"r²SCAN": {"J_m2": -0.23, "percent_of_the_clean_work": -4.5}}, "agreement": "The methods agree on the sign. In r²SCAN, PBEsol and RPBE it lowers the work of separation of the boundary. They span 0.08 eV, or 6% of the largest."}, "with_the_guest_left_where_that_cut_finds_it": "the same form", "notes_on_the_results": {"doubts": ["Relaxed again without the guest, the host of the lowest form on the faces ends in another form, 0.11 eV below the clean parted cell in r²SCAN. The guest's energies there count from that host. If it takes that form only once the guest has gone, they're too high by as much."]}}, "structure": {"about": "The lowest form at the boundary, relaxed in r²SCAN, in Å, from the guest outwards. The boundary is normal to z.", "cell": [[12.676, 0.0, 0.0], [0.0, 7.086, 0.0], [0.0, 0.0, 26.468]], "atoms": "Zn 0.00 0.00 0.00; W 2.37 0.46 0.63; W -2.45 0.43 0.50; W -1.51 0.64 -1.96; W 0.07 -2.06 1.58; W 1.68 0.63 -1.91; W -1.50 -2.18 -0.53; W 1.66 -2.15 -0.52; W 0.05 0.75 2.74; W 0.08 2.70 -0.95; W 0.08 -1.51 -2.59; W -1.54 2.83 2.03; W 1.64 2.84 2.06; W -3.14 -2.01 1.58; W 3.26 -2.01 1.59; W -1.54 -1.37 3.61; W 0.09 1.34 -3.97; W 1.65 -1.36 3.62; W -3.12 2.74 -0.94; W -3.07 -1.51 -2.59; W 3.28 2.70 -0.90; W -3.17 0.75 2.96; W 3.25 -1.51 -2.57; W 3.25 0.76 3.02; W -1.49 3.43 -3.23; W 1.67 3.43 -3.21; W -4.60 0.63 -1.83; W -1.49 -0.79 -4.71; W 4.96 0.38 0.82; W 1.68 -0.79 -4.69; W -5.05 0.39 0.72; W -4.66 -2.07 -0.51; W 4.82 0.61 -1.76; W -3.09 1.35 -3.97; W 4.83 -2.05 -0.50; W 3.27 1.35 -3.94; W -1.52 1.45 4.98; W 1.62 1.45 5.00; W 0.05 -3.53 4.25; W 0.05 -0.68 5.70; W -4.69 2.84 2.06; W 4.80 2.86 2.10; W 0.09 -2.92 -5.37; W -4.72 -1.39 3.66; W 4.82 -1.38 3.67; W -3.11 -3.53 4.28; W 3.22 -3.52 4.30; W -3.12 -0.69 5.74; W -1.49 2.06 -6.10; W -4.66 3.44 -3.19; W 1.67 2.06 -6.08; W -4.66 -0.78 -4.67; W 3.22 -0.69 5.77; W 4.85 3.43 -3.16; W 4.85 -0.78 -4.64; W -6.28 -2.06 1.60; W 0.09 -0.06 -6.82; W -3.07 -2.91 -5.36; W -6.27 2.69 -0.89; W 3.26 -2.92 -5.34; W -6.24 -1.49 -2.57; W -6.28 0.77 3.05; W -4.70 1.45 5.05; W 4.81 1.45 5.07; W -1.53 -2.82 6.40; W 1.64 -2.82 6.41; W 0.05 2.14 7.11; W -3.07 -0.06 -6.81; W -6.25 1.35 -3.92; W 3.26 -0.05 -6.79; W -4.66 2.06 -6.06; W -1.49 -2.18 -7.50; W 1.68 -2.18 -7.48; W -1.53 0.02 7.85; W 4.85 2.06 -6.03; W 1.64 0.02 7.86; W -3.12 2.14 7.14; W 3.22 2.14 7.16; W -6.29 -3.53 4.33; W -4.70 -2.83 6.44; W 4.80 -2.82 6.45; W -6.29 -0.70 5.80; W 0.09 2.78 -8.23; W -6.25 -2.91 -5.34; W 0.05 -2.11 8.50; W -4.66 -2.18 -7.45; W 1.68 0.68 -8.95; W -1.49 0.69 -8.98; W 4.85 -2.18 -7.43; W -4.70 0.02 7.89; W -3.06 2.77 -8.21; W -6.24 -0.05 -6.78; W 3.26 2.77 -8.18; W 4.80 0.02 7.90; W -3.12 -2.12 8.53; W 3.22 -2.12 8.56; W 0.10 -1.46 -9.60; W -1.53 2.82 9.23; W -6.29 2.14 7.19; W 1.64 2.83 9.25; W 0.05 0.71 9.98; W -4.66 0.67 -8.92; W 4.85 0.67 -8.90; W -3.09 -1.46 -9.59; W 3.28 -1.46 -9.57; W -3.12 0.72 10.00; W 3.22 0.73 10.03; W -6.24 2.77 -8.16; W -4.71 2.83 9.29; W -1.52 -1.44 10.63; W -6.29 -2.12 8.59; W 4.80 2.83 9.31; W 1.62 -1.42 10.64; W 1.73 3.50 -10.30; W -1.49 3.53 -10.39; W 0.08 1.48 -11.27; W -6.25 -1.48 -9.56; W 3.24 1.40 -11.18; W -3.04 1.44 -11.23; W -4.69 -1.42 10.66; W -4.67 3.48 -10.21; W 0.05 3.49 11.25; W 4.85 3.46 -10.17; W -1.51 -0.85 -11.66; W 4.80 -1.42 10.68; W 1.70 -0.81 -11.64; W -6.29 0.74 10.07; W -3.10 3.51 11.29; W 3.17 3.53 11.38; W -1.55 1.37 12.21; W 1.66 1.40 12.26; W -4.69 -0.82 -11.64; W 4.85 -0.78 -11.63; W 0.05 -0.78 12.71; W -6.22 1.37 -11.13; W -3.08 -0.82 12.72; W 3.20 -0.81 12.72; W -4.73 1.44 12.31; W 1.19 -3.24 -12.84; W 4.83 1.48 12.34; W -1.39 -3.23 -13.01; W 3.71 -3.24 -12.55; W -6.28 -3.53 11.48; W -3.89 -3.35 -12.69; W -6.26 -0.85 12.74; W 6.29 -3.23 -12.38"}, "run_times": ["relaxations with the learned potential PET-MAD, which propose the guest's sites, 3 runs (128 to 146 atoms): 77 to 167 s each on 16 vCPUs (Intel Xeon).", "r²SCAN relaxation, 22 runs (128 to 147 atoms): 110 to 692 s each on 8 vCPUs (AMD EPYC, AMD EPYC 9755, Intel Xeon, Intel Xeon 6975P-C).", "r²SCAN single point, with a search for lower electronic states, in the DFT code, 10 runs (128 to 146 atoms): 365 to 1,183 s each on 16 vCPUs (AMD EPYC, Intel Xeon, Intel Xeon 6975P-C).", "PBEsol stresses of the perfect crystal, for its lattice, in the DFT code (1 atoms): 4 s on 16 vCPUs (AMD EPYC).", "PBEsol single point, with a search for lower electronic states, in the DFT code, 3 runs (128 to 146 atoms): 127 to 417 s each on 16 vCPUs (AMD EPYC, Intel Xeon).", "RPBE stresses of the perfect crystal, for its lattice, in the DFT code (1 atoms): 5 s on 16 vCPUs (AMD EPYC).", "RPBE single point, with a search for lower electronic states, in the DFT code, 3 runs (128 to 146 atoms): 114 to 326 s each on 16 vCPUs (AMD EPYC, AMD EPYC 9755).", "PBEsol single point, with a search for lower electronic states, in the DFT code, 4 runs (146 atoms): 21 to 28 s each on one H100.", "RPBE single point, with a search for lower electronic states, in the DFT code, 4 runs (146 atoms): 22 to 32 s each on one H100.", "r²SCAN single point, with a search for lower electronic states, in the DFT code, 4 runs (146 to 147 atoms): 57 to 62 s each on one H100."]}